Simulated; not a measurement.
{"material": "P6₃/mmc WSe₂(0001) on F-43m BeTe(110)", "family": "junctions of semiconductors and insulators", "design": {"substrate": "BeTe", "film": "WSe2", "fit": 1}, "method": "One abrupt interface between two stoichiometric slabs in vacuum, at 0 K, with the film strained to the substrate. Indices are on the axes of each space group's standard setting. Each crystal was relaxed beforehand in r²SCAN+rVV10 in VASP. The learned potential PET-MAD ranked its faces and endings, and with D3 chose the arrangement, and but for magnetic metals and some other magnets set the film's thinning and inner displacements and each slab's far face, which DFT holds as they are. r²SCAN+rVV10 in our DFT code (PAW, 480 eV, dipole correction) relaxed up to 6 Å on each side of the interface, and the same atoms of each slab alone, for up to three pairs of endings. The values are those of the pair with the highest work of separation less the cost of its two cuts, which is the potential's less what the bare slabs gain in DFT. Band edges are those of the unstrained bulk crystals in HSE06, plus any spin–orbit shift from r²SCAN in VASP, lined up by the atoms' potentials in each slab's middle, and followed to the interface along any field there.", "check_against_measurements": {"summary": "The valence offsets were compared with published measurements on 103 pairs, whatever face was measured, and the conduction offsets on 40, many of them derived from measured gaps. They were 0.91 and 0.93 eV off (root mean square). Half of the valence offsets were within 0.38 eV, but 19 missed by over 1 eV, and the worst by 3.9 eV. Sorted afterwards, those with a face that is said to be made neutral by a partly filled plane, or with a warning of a field, did no better than predicting no change, and those with a gap of over 6 eV were about 1.2 eV off. The work and the dipole are unchecked. About a fifth of the library was added after this comparison: most of its magnets, ordered alloys and semimetals, every crystal of over 24 atoms, and those with Pr, Nd or a noble gas.", "properties": {"valence offset": {"bar": "missed, with a mean error in a change of 0.92 eV, against a bar of 0.35 and 1.76 for predicting no change", "least_change_taken_as_resolved": "0.95 eV"}, "conduction offset": {"bar": "missed, with a mean error in a change of 0.70 eV, against a bar of 0.35 and 1.42 for predicting no change", "least_change_taken_as_resolved": "0.95 eV"}}}, "known_limit": "Our DFT code often warns that a k-mesh, which is shifted off Γ, lacks the crystal's symmetry. For 107 bulk crystals with that warning, the HSE06 gaps were within 0.1 eV of VASP's. Its effect on the slabs is untested.", "warnings": ["Nothing tests how far the two crystals would react in time, or whether this interface could be grown. Other faces, endings or oxygen contents can give very different values."], "substrate": {"formula": "BeTe", "space_group": "F-43m", "lattice_lengths_A": [5.645, 5.645, 5.645], "face": "(110)", "cells_in_the_ending": 1, "outer_planes_before_relaxing": "BeTe, BeTe at 2.0 Å", "on_the_relaxed_bare_face": "each element's outermost atom lies at a depth of 0.0 Å for Te and 0.6 Å for Be", "hse06_gap_eV": 2.38, "r2scan_rvv10_gap_without_spin_orbit_coupling_eV": 2.3, "spin_orbit_coupling_included": true, "bare_ionisation_energy_eV": 5.42, "bare_electron_affinity_eV": 3.03}, "film": {"formula": "WSe2", "space_group": "P6_3/mmc", "lattice_lengths_A": [3.299, 3.299, 13.083], "face": "(0001)", "cells_in_the_ending": 1, "outer_planes_before_relaxing": "Se, W at 1.7 Å", "on_the_relaxed_bare_face": "each element's outermost atom lies at a depth of 0.0 Å for Se and 1.7 Å for W", "note": "The lattice lengths are the unstrained crystal's, and the bare levels the strained film's.", "hse06_gap_eV": 1.42, "r2scan_rvv10_gap_without_spin_orbit_coupling_eV": 1.12, "spin_orbit_coupling_included": true, "bare_ionisation_energy_eV": 5.11, "bare_electron_affinity_eV": 3.69}, "fit": "12 cells of WSe₂(0001) on 5 of BeTe(110), with [1-210] along [1-11], in 112.7 Å² and 244 atoms; the film is strained by +0.8% and −1.2% in the plane and +0.4% along its normal", "values": {"valence_offset_eV": 0.39, "conduction_offset_eV": -0.58, "work_of_separation_J_per_m2": 0.22, "shortest_distance_across_A": 3.66, "interface_dipole_eV": 0.08, "alignment": "straddling (type I), with the lower conduction edge in WSe₂ and the higher valence edge in WSe₂"}, "standard_errors": {}, "definitions": {"valence_offset_eV": "The film's valence edge less the substrate's.", "conduction_offset_eV": "The film's conduction edge less the substrate's.", "work_of_separation_J_per_m2": "The energy to part the interface into two relaxed slabs, with the film still strained.", "shortest_distance_across_A": "The shortest distance between an atom of the substrate and one of the film.", "interface_dipole_eV": "How far joining raises the film's levels against the substrate's, from where a common vacuum level puts them."}, "search": ["the learned potential PET-MAD, with D3's dispersion, relaxed 32 placings, and has a work of separation of 0.26 J/m² for this one", "BeTe ends, before relaxing and in one cell of its face, in BeTe, BeTe at 2.0 Å", "WSe₂ ends, before relaxing and in one cell of its face, in Se, W at 1.7 Å"], "other_endings": [], "bonding": "shortest distance across 3.66 Å (Se–Te, the film's atom first); contacts within 1.17 times their covalent radii and 0.7 Å of both atoms' shortest: none", "structure": {"cell_A": [[-7.983, 5.645, 0.0], [-3.992, -11.29, 0.0], [0.0, 0.0, 60.48]], "symbols": "Be Te Be Te Be Te Be Te Be Te Be Te Be Te Be Te Be Te Be Te Be Te Be Te Be Te Be Te Be Te Be Te Be Te Be Te Be Te Be Te Be Te Be Te Be Te Be Te Be Te Be Te Be Te Be Te Be Te Be Te Be Te Be Te Be Te Be Te Be Te Be Te Be Te Be Te Be Te Be Te Be Te Be Te Be Te Be Te Be Te Be Te Be Te Be Te Be Te Be Te Se W Se Se W Se Se W Se Se W Se Se W Se Se W Se Se W Se Se W Se Se W Se Se W Se Se W Se Se W Se Se W Se Se W Se Se W Se Se W Se Se W Se Se W Se Se W Se Se W Se Se W Se Se W Se Se W Se Se W Se Se W Se Se W Se Se W Se Se W Se Se W Se Se W Se Se W Se Se W Se Se W Se Se W Se Se W Se Se W Se Se W Se Se W Se Se W Se Se W Se Se W Se Se W Se Se W Se Se W Se Se W Se Se W Se Se W Se Se W Se", "substrate_atoms": 100, "positions_from_the_learned_potential_A": [[-5.98, -3.23, 8.42], [-7.98, -4.34, 7.78], [-7.98, -5.63, 9.86], [-5.98, -1.41, 9.95], [-5.99, -2.83, 11.94], [-7.98, -4.25, 11.91], [-7.98, -5.64, 13.91], [-5.99, -1.41, 13.91], [-5.99, -2.82, 15.9], [-7.98, -4.23, 15.9], [-7.98, -5.64, 17.9], [-5.99, -1.41, 17.9], [-5.99, -2.82, 19.89], [-7.98, -4.23, 19.89], [-7.99, -5.65, 21.86], [-5.99, -1.42, 21.89], [-5.99, -2.81, 23.93], [-7.99, -4.22, 23.86], [-7.99, -6.04, 25.37], [-5.99, -1.51, 26.01], [-5.98, 2.41, 8.42], [-7.98, 1.3, 7.78], [-7.98, 0.01, 9.86], [-9.98, -7.05, 9.95], [-5.99, 2.81, 11.94], [-7.98, 1.4, 11.91], [-7.98, -0.0, 13.91], [-9.98, -7.06, 13.91], [-5.99, 2.82, 15.9], [-7.98, 1.41, 15.9], [-7.98, 0.0, 17.9], [-5.99, 4.23, 17.9], [-5.99, 2.82, 19.89], [-7.98, 1.41, 19.89], [-7.99, -0.01, 21.87], [-5.99, 4.22, 21.89], [-5.99, 2.83, 23.91], [-7.99, 1.41, 23.87], [-7.99, -0.4, 25.4], [-5.98, 4.13, 25.98], [-1.99, -3.23, 8.42], [-3.99, -4.34, 7.78], [-3.99, -5.63, 9.86], [-1.99, -1.41, 9.95], [-1.99, -2.83, 11.94], [-3.99, -4.25, 11.91], [-3.99, -5.64, 13.91], [-2.0, -1.41, 13.91], [-2.0, -2.82, 15.9], [-3.99, -4.23, 15.9], [-3.99, -5.64, 17.9], [-2.0, -1.41, 17.9], [-2.0, -2.82, 19.89], [-3.99, -4.23, 19.89], [-3.99, -5.65, 21.87], [-2.0, -1.42, 21.89], [-2.0, -2.81, 23.93], [-3.99, -4.23, 23.88], [-4.0, -6.05, 25.4], [-1.99, -1.49, 26.0], [-5.98, -8.88, 8.42], [-3.99, 1.3, 7.78], [-3.99, 0.01, 9.86], [-5.98, -7.05, 9.95], [-5.99, -8.48, 11.94], [-3.99, 1.4, 11.91], [-3.99, -0.0, 13.91], [-5.99, -7.06, 13.91], [-5.99, -8.47, 15.9], [-3.99, 1.41, 15.9], [-3.99, -0.0, 17.9], [-5.99, -7.06, 17.9], [-5.99, -8.47, 19.89], [-3.99, 1.41, 19.89], [-3.99, -0.01, 21.87], [-5.99, -7.06, 21.89], [-5.99, -8.46, 23.91], [-3.99, 1.42, 23.86], [-4.0, -0.39, 25.39], [-6.0, -7.16, 25.98], [-9.97, -3.23, 8.42], [-3.99, -9.99, 7.78], [-3.99, -11.28, 9.86], [-9.98, -1.41, 9.95], [-9.98, -2.83, 11.94], [-3.99, -9.89, 11.91], [0.0, 0.0, 13.91], [-9.98, -1.41, 13.91], [-9.98, -2.82, 15.9], [-3.99, -9.88, 15.9], [-7.98, 5.64, 17.9], [-9.98, -1.41, 17.9], [-9.98, -2.82, 19.89], [-3.99, -9.88, 19.89], [-0.0, -0.01, 21.87], [-9.98, -1.42, 21.89], [-9.98, -2.82, 23.91], [-4.0, -9.87, 23.86], [-7.98, 5.25, 25.39], [-9.98, -1.54, 25.99], [-2.58, -1.14, 52.7], [-1.48, 0.43, 51.03], [-2.58, -1.14, 49.37], [-1.49, 0.42, 46.05], [-2.59, -1.14, 44.38], [-1.49, 0.42, 42.71], [-2.6, -1.14, 39.48], [-1.49, 0.42, 37.81], [-2.59, -1.14, 36.14], [-1.52, 0.39, 32.84], [-2.61, -1.17, 31.18], [-1.51, 0.39, 29.5], [-6.24, -9.13, 52.7], [-5.14, -7.57, 51.03], [-6.24, -9.13, 49.37], [-5.15, -7.58, 46.05], [-6.25, -9.14, 44.38], [-5.15, -7.58, 42.71], [-6.25, -9.14, 39.48], [-5.15, -7.58, 37.81], [-6.25, -9.14, 36.14], [-5.17, -7.61, 32.84], [-6.28, -9.17, 31.17], [-5.16, -7.61, 29.52], [-5.91, -5.84, 52.7], [-4.8, -4.28, 51.03], [-5.91, -5.84, 49.37], [-4.81, -4.28, 46.05], [-5.92, -5.85, 44.38], [-4.82, -4.28, 42.71], [-5.92, -5.85, 39.48], [-4.82, -4.29, 37.81], [-5.92, -5.85, 36.14], [-4.85, -4.31, 32.84], [-5.94, -5.88, 31.17], [-4.83, -4.32, 29.49], [-5.57, -2.55, 52.7], [-4.47, -0.98, 51.03], [-5.57, -2.55, 49.37], [-4.48, -0.99, 46.05], [-5.59, -2.55, 44.38], [-4.48, -0.99, 42.71], [-5.59, -2.56, 39.48], [-4.48, -0.99, 37.81], [-5.59, -2.56, 36.14], [-4.51, -1.02, 32.83], [-5.61, -2.59, 31.16], [-4.5, -1.02, 29.5], [-5.24, 0.75, 52.7], [-4.14, 2.31, 51.03], [-5.24, 0.75, 49.37], [-4.15, 2.3, 46.05], [-5.25, 0.74, 44.38], [-4.15, 2.3, 42.71], [-5.26, 0.74, 39.48], [-4.15, 2.3, 37.81], [-5.26, 0.74, 36.14], [-4.18, 2.27, 32.83], [-5.28, 0.71, 31.16], [-4.17, 2.27, 29.49], [-8.9, -7.25, 52.7], [-7.8, -5.69, 51.03], [-8.9, -7.25, 49.37], [-7.81, -5.7, 46.05], [-8.91, -7.26, 44.38], [-7.81, -5.7, 42.71], [-8.91, -7.26, 39.48], [-7.81, -5.7, 37.81], [-8.91, -7.26, 36.14], [-7.83, -5.73, 32.83], [-8.94, -7.29, 31.16], [-7.83, -5.73, 29.49], [-8.57, -3.96, 52.7], [-7.46, -2.4, 51.03], [-8.57, -3.96, 49.37], [-7.48, -2.4, 46.05], [-8.58, -3.96, 44.38], [-7.48, -2.4, 42.71], [-8.58, -3.97, 39.48], [-7.48, -2.4, 37.81], [-8.58, -3.97, 36.14], [-7.5, -2.44, 32.83], [-8.61, -4.0, 31.17], [-7.5, -2.43, 29.5], [-8.23, -0.67, 52.7], [-7.13, 0.9, 51.03], [-8.24, -0.67, 49.37], [-7.14, 0.89, 46.05], [-8.25, -0.67, 44.38], [-7.14, 0.89, 42.71], [-8.25, -0.67, 39.48], [-7.15, 0.89, 37.81], [-8.25, -0.67, 36.14], [-7.16, 0.85, 32.84], [-8.27, -0.7, 31.17], [-7.17, 0.86, 29.49], [-7.9, 2.63, 52.7], [-6.8, 4.19, 51.03], [-7.9, 2.63, 49.37], [-6.81, 4.18, 46.05], [-7.92, 2.62, 44.38], [-6.81, 4.18, 42.71], [-7.92, 2.62, 39.48], [-6.81, 4.18, 37.81], [-7.92, 2.62, 36.14], [-6.83, 4.15, 32.84], [-7.94, 2.58, 31.18], [-6.85, 4.15, 29.52], [-11.56, -5.37, 52.7], [-10.46, -3.81, 51.03], [-11.56, -5.37, 49.37], [-10.47, -3.81, 46.05], [-11.57, -5.38, 44.38], [-10.47, -3.81, 42.71], [-11.58, -5.38, 39.48], [-10.47, -3.81, 37.81], [-11.58, -5.38, 36.14], [-10.49, -3.85, 32.84], [-11.6, -5.4, 31.18], [-10.5, -3.85, 29.5], [-3.24, -7.72, 52.7], [-10.13, -0.51, 51.03], [-3.25, -7.72, 49.37], [-10.14, -0.52, 46.05], [-3.26, -7.73, 44.38], [-10.14, -0.52, 42.71], [-3.26, -7.73, 39.48], [-10.14, -0.52, 37.81], [-3.26, -7.73, 36.14], [-10.16, -0.55, 32.84], [-3.28, -7.76, 31.18], [-10.16, -0.55, 29.52], [-2.91, -4.43, 52.7], [-1.81, -2.87, 51.03], [-2.91, -4.43, 49.37], [-1.82, -2.87, 46.05], [-2.93, -4.44, 44.38], [-1.82, -2.87, 42.71], [-2.93, -4.44, 39.48], [-1.82, -2.87, 37.81], [-2.93, -4.44, 36.14], [-1.85, -2.9, 32.84], [-2.95, -4.47, 31.18], [-1.84, -2.91, 29.52]], "relaxed_positions_A": [[-5.98, -3.23, 8.42], [-7.98, -4.34, 7.78], [-7.98, -5.63, 9.86], [-5.98, -1.41, 9.95], [-5.99, -2.83, 11.94], [-7.98, -4.25, 11.91], [-7.98, -5.64, 13.91], [-5.99, -1.41, 13.91], [-5.99, -2.82, 15.9], [-7.98, -4.23, 15.9], [-7.98, -5.64, 17.9], [-5.99, -1.41, 17.9], [-5.99, -2.82, 19.89], [-7.98, -4.23, 19.89], [-7.98, -5.65, 21.87], [-5.99, -1.42, 21.89], [-5.99, -2.81, 23.93], [-7.98, -4.22, 23.86], [-7.99, -6.02, 25.39], [-5.99, -1.52, 26.01], [-5.98, 2.41, 8.42], [-7.98, 1.3, 7.78], [-7.98, 0.01, 9.86], [-9.98, -7.05, 9.95], [-5.99, 2.81, 11.94], [-7.98, 1.4, 11.91], [-7.98, 0.0, 13.91], [-9.98, -7.06, 13.91], [-5.99, 2.82, 15.9], [-7.98, 1.41, 15.9], [-7.98, 0.0, 17.9], [-5.99, 4.23, 17.9], [-5.99, 2.82, 19.89], [-7.98, 1.41, 19.89], [-7.98, -0.0, 21.87], [-5.99, 4.23, 21.89], [-5.99, 2.83, 23.91], [-7.99, 1.42, 23.87], [-7.99, -0.39, 25.41], [-5.98, 4.13, 25.99], [-1.99, -3.23, 8.42], [-3.99, -4.34, 7.78], [-3.99, -5.63, 9.86], [-1.99, -1.41, 9.95], [-1.99, -2.83, 11.94], [-3.99, -4.25, 11.91], [-3.99, -5.64, 13.91], [-2.0, -1.41, 13.91], [-2.0, -2.82, 15.9], [-3.99, -4.23, 15.9], [-3.99, -5.64, 17.9], [-2.0, -1.41, 17.9], [-2.0, -2.82, 19.89], [-3.99, -4.23, 19.89], [-3.99, -5.65, 21.87], [-2.0, -1.42, 21.89], [-2.0, -2.81, 23.93], [-3.99, -4.22, 23.88], [-4.0, -6.04, 25.4], [-2.0, -1.5, 26.0], [-5.98, -8.88, 8.42], [-3.99, 1.3, 7.78], [-3.99, 0.01, 9.86], [-5.98, -7.05, 9.95], [-5.99, -8.48, 11.94], [-3.99, 1.4, 11.91], [-3.99, 0.0, 13.91], [-5.99, -7.06, 13.91], [-5.99, -8.47, 15.9], [-3.99, 1.41, 15.9], [-3.99, 0.0, 17.9], [-5.99, -7.06, 17.9], [-5.99, -8.47, 19.89], [-3.99, 1.41, 19.89], [-3.99, -0.01, 21.87], [-5.99, -7.06, 21.89], [-5.99, -8.46, 23.91], [-3.99, 1.42, 23.86], [-4.0, -0.38, 25.4], [-6.0, -7.16, 25.99], [-9.97, -3.23, 8.42], [-3.99, -9.99, 7.78], [-3.99, -11.28, 9.86], [-9.98, -1.41, 9.95], [-9.98, -2.83, 11.94], [-3.99, -9.89, 11.91], [0.0, 0.0, 13.91], [-9.98, -1.41, 13.91], [-9.98, -2.82, 15.9], [-3.99, -9.88, 15.9], [-7.98, 5.64, 17.9], [-9.98, -1.41, 17.9], [-9.98, -2.82, 19.89], [-3.99, -9.88, 19.89], [-0.0, -0.01, 21.87], [-9.98, -1.42, 21.89], [-9.98, -2.81, 23.91], [-3.99, -9.87, 23.86], [-7.98, 5.26, 25.4], [-9.98, -1.54, 26.0], [-2.61, -1.18, 52.64], [-1.51, 0.38, 50.98], [-2.61, -1.18, 49.31], [-1.52, 0.38, 46.0], [-2.63, -1.19, 44.33], [-1.52, 0.38, 42.66], [-2.63, -1.19, 39.43], [-1.52, 0.37, 37.76], [-2.63, -1.19, 36.09], [-1.52, 0.39, 32.86], [-2.61, -1.17, 31.19], [-1.51, 0.39, 29.52], [-6.27, -9.18, 52.64], [-5.17, -7.61, 50.98], [-6.27, -9.18, 49.31], [-5.18, -7.62, 46.0], [-6.29, -9.18, 44.33], [-5.18, -7.62, 42.66], [-6.29, -9.18, 39.43], [-5.18, -7.62, 37.76], [-6.29, -9.19, 36.09], [-5.17, -7.6, 32.86], [-6.28, -9.17, 31.19], [-5.16, -7.61, 29.53], [-5.94, -5.88, 52.64], [-4.84, -4.32, 50.98], [-5.94, -5.88, 49.31], [-4.85, -4.33, 46.0], [-5.95, -5.89, 44.33], [-4.85, -4.33, 42.66], [-5.96, -5.89, 39.43], [-4.85, -4.33, 37.76], [-5.95, -5.89, 36.09], [-4.85, -4.31, 32.85], [-5.94, -5.88, 31.18], [-4.83, -4.32, 29.51], [-5.61, -2.59, 52.64], [-4.5, -1.03, 50.98], [-5.61, -2.59, 49.31], [-4.52, -1.04, 46.0], [-5.62, -2.6, 44.33], [-4.52, -1.03, 42.66], [-5.62, -2.6, 39.43], [-4.52, -1.04, 37.76], [-5.62, -2.6, 36.09], [-4.51, -1.02, 32.85], [-5.61, -2.58, 31.18], [-4.49, -1.02, 29.52], [-5.27, 0.7, 52.64], [-4.17, 2.26, 50.98], [-5.28, 0.7, 49.31], [-4.18, 2.26, 46.0], [-5.29, 0.7, 44.33], [-4.18, 2.26, 42.66], [-5.29, 0.69, 39.43], [-4.19, 2.26, 37.76], [-5.29, 0.69, 36.09], [-4.18, 2.27, 32.85], [-5.28, 0.71, 31.18], [-4.17, 2.27, 29.51], [-8.93, -7.3, 52.64], [-7.83, -5.73, 50.98], [-8.93, -7.3, 49.31], [-7.84, -5.74, 46.0], [-8.95, -7.3, 44.33], [-7.84, -5.74, 42.66], [-8.95, -7.3, 39.43], [-7.84, -5.74, 37.76], [-8.95, -7.3, 36.09], [-7.83, -5.73, 32.85], [-8.94, -7.29, 31.18], [-7.83, -5.72, 29.51], [-8.6, -4.0, 52.64], [-7.5, -2.44, 50.98], [-8.6, -4.0, 49.31], [-7.51, -2.45, 46.0], [-8.61, -4.01, 44.33], [-7.51, -2.45, 42.66], [-8.62, -4.01, 39.43], [-7.51, -2.45, 37.76], [-8.62, -4.01, 36.09], [-7.5, -2.44, 32.85], [-8.61, -4.0, 31.18], [-7.51, -2.43, 29.52], [-8.27, -0.71, 52.64], [-7.17, 0.85, 50.98], [-8.27, -0.71, 49.31], [-7.18, 0.85, 46.0], [-8.28, -0.72, 44.33], [-7.18, 0.85, 42.66], [-8.28, -0.72, 39.43], [-7.18, 0.85, 37.76], [-8.28, -0.72, 36.09], [-7.16, 0.86, 32.86], [-8.27, -0.7, 31.19], [-7.17, 0.86, 29.51], [-7.94, 2.58, 52.64], [-6.83, 4.15, 50.98], [-7.94, 2.58, 49.31], [-6.84, 4.14, 46.0], [-7.95, 2.58, 44.33], [-6.84, 4.14, 42.66], [-7.95, 2.58, 39.43], [-6.85, 4.14, 37.76], [-7.95, 2.57, 36.09], [-6.83, 4.15, 32.86], [-7.94, 2.59, 31.2], [-6.85, 4.15, 29.54], [-11.59, -5.41, 52.64], [-10.49, -3.85, 50.98], [-11.6, -5.41, 49.31], [-10.5, -3.86, 46.0], [-11.61, -5.42, 44.33], [-10.5, -3.86, 42.66], [-11.61, -5.42, 39.43], [-10.51, -3.86, 37.76], [-11.61, -5.42, 36.09], [-10.49, -3.85, 32.86], [-11.6, -5.4, 31.2], [-10.5, -3.85, 29.52], [-3.28, -7.77, 52.64], [-10.16, -0.56, 50.98], [-3.28, -7.77, 49.31], [-10.17, -0.56, 46.0], [-3.29, -7.77, 44.33], [-10.17, -0.56, 42.66], [-3.29, -7.77, 39.43], [-10.17, -0.57, 37.76], [-3.29, -7.77, 36.09], [-10.16, -0.55, 32.87], [-3.27, -7.76, 31.2], [-10.16, -0.54, 29.54], [-2.95, -4.47, 52.64], [-1.84, -2.91, 50.98], [-2.95, -4.47, 49.31], [-1.85, -2.92, 46.0], [-2.96, -4.48, 44.33], [-1.86, -2.92, 42.66], [-2.96, -4.48, 39.43], [-1.86, -2.92, 37.76], [-2.96, -4.48, 36.09], [-1.85, -2.9, 32.87], [-2.95, -4.46, 31.2], [-1.84, -2.91, 29.53]], "largest_force_eV_per_A": 0.013}, "run_times": ["structure search with the learned potential PET-MAD and D3 (244 atoms): 294 s on 16 vCPUs (Intel Xeon).", "r²SCAN+rVV10 potentials and edges of a bulk crystal in our DFT code, 2 runs (2 to 6 atoms): 4 to 6 s each on 16 vCPUs (AMD EPYC).", "HSE06 band edges of a bulk crystal in our DFT code, 2 runs (2 to 6 atoms): 6 to 15 s each on 16 vCPUs (AMD EPYC, Intel Xeon).", "r²SCAN+rVV10 relaxation of a slab in our DFT code, 3 runs (100 to 244 atoms): 74 to 711 s each on 16 vCPUs (Intel Xeon).", "r²SCAN+rVV10 single point of a slab in our DFT code, 3 runs (100 to 244 atoms): 63 to 502 s each on 16 vCPUs (Intel Xeon)."]}